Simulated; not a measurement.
{"formula": "Ca2YRuO6", "space_group": "Pc", "property": "orbital make-up of the electronic states", "method": {"name": "r²SCAN, with Löwdin's projections of the states", "program": "our DFT code", "known_error": "In our tests on 61 crystals, our DFT code and VASP agreed within 0.05 eV on a centre and 1 point on a share nine times in ten, but another choice of orbitals often changes a share by 10 to 60% of itself, and typically moves a centre by 0.1 eV, or by 0.3 for an early metal's d and 0.7 for a metal's p."}, "notes": ["Our DFT code projects the states on free atoms' orbitals, made orthogonal by Löwdin's method, and our own script averages over energy, so counts and shares are approximate.", "A shell's centre is the mean energy of the middle 80% of its filled states, over all its element's atoms, and its marks are the means around their 10% and 90% points. Its count includes its share of the bonds, so a formally empty shell has one too.", "What a shell has below the lowest energy that is counted, as in the 2s bands of N, O and F, is left out, so its count can be short.", "Energies are from the valence-band top, and states are counted down to −12 eV. A shell may have gaps between its marks, so its centre is a mean and needn't be a level. Weight in a distant band can pull a mark far out, and the centre too.", "The shares of the highest filled and the lowest empty state are means over any states that are degenerate with them. Those within 0.3 eV can differ, since a flatter band nearby can outweigh that state.", "The rest of the states lies in shells that aren't named, such as most elements' outer s, or in no orbital, as between the atoms. Most metals' empty p shells aren't projected on, so their neighbours' counts and shares take in part of that weight.", "The empty d shell of Ca is projected on for the shares, and not for the counts.", "The d shells of Ca and Y are wide enough to take in part of the neighbours' states, so their weight in the filled states can be too high.", "The remaining notes are on the crystal's structure and ground state.", "r²SCAN can choose the wrong magnetic order, or give one to a crystal that really has none."], "caution": "The crystal's structure or ground state is in some doubt; see the notes after the results.", "values": {"filled_shells": {"Y 4d": {"electrons_per_atom": 1.2, "centre_eV": -2.95, "lower_mark_eV": -5.0, "upper_mark_eV": -1.2}, "Ru 4d": {"electrons_per_atom": 5.5, "centre_eV": -4.07, "lower_mark_eV": -5.5, "upper_mark_eV": -0.2}, "O 2p": {"electrons_per_atom": 5.0, "centre_eV": -2.46, "lower_mark_eV": -4.9, "upper_mark_eV": -0.9}}, "shares_within_0.3_eV_of_the_valence_band_top_percent": {"O 2p": 55, "Ru 4d": 38, "Ca 3d": 2, "Y 4d": 2, "the rest": 3}, "shares_within_0.3_eV_of_the_conduction_band_bottom_percent": {"Ru 4d": 64, "O 2p": 29, "Ca 3d": 3, "Y 4d": 2, "the rest": 3}, "shares_of_the_highest_filled_state_percent": {"O 2p": 58, "Ru 4d": 37, "Ca 3d": 1, "Y 4d": 1, "the rest": 3}, "shares_of_the_lowest_empty_state_percent": {"Ru 4d": 66, "O 2p": 24, "Ca 3d": 5, "Y 4d": 2, "the rest": 3}}, "structure": {"cell": {"a": 5.469, "b": 5.807, "c": 9.655, "beta": 124.6}, "sites": [["Ca", "2a", 0, 0.1899, 0], ["Ca", "2a", 0.2642, 0.2419, 0.746], ["Y", "2a", 0.5301, 0.318, 0.4901], ["Ru", "2a", 0.7632, 0.2495, 0.2459], ["O", "2a", 0.1267, 0.1922, 0.4729], ["O", "2a", 0.4179, 0.3137, 0.0184], ["O", "2a", 0.5272, 0.0804, 0.3049], ["O", "2a", 0.662, 0.4758, 0.8226], ["O", "2a", 0.8441, 0.0392, 0.6699], ["O", "2a", 0.9942, 0.4343, 0.1924]], "relaxed_in": "r²SCAN", "starting_structure": "a guess, made by putting other elements into another crystal's structure, and relaxing or resizing it with learned potentials"}, "ground_state": {"method": "r²SCAN", "program": "our DFT code", "energy_above_hull_meV_per_atom": 13, "magnetic_order": "antiferromagnetic"}, "notes_on_the_results": {"notes": ["The remaining notes are on the crystal's structure and ground state.", "Without a U, the gap in r²SCAN of a compound with moments on an open d shell can be several times too narrow.", "The ground state leaves out spin–orbit coupling, which is strong on Ru, and can change or remove the moments, and with them the order and any gap."]}, "run_times": {"this_property": ["Our DFT code, r²SCAN single point with density of states, 2 runs (40 atoms, 4×4×4 k-mesh, 448-point k-mesh for the density of states, spin-polarised): 13 to 14 min each on 16 vCPUs (AMD EPYC).", "Of these, the runs added for the analysis of the shells (methods run: r²SCAN) used 3.7 vCPU-hours.", "Of these, the runs added for the analysis of the band edges (methods run: r²SCAN) used 3.6 vCPU-hours.", "A calculation may also rest on runs that weren't added for it."]}}